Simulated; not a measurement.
{"formula": "Ni6Si2P", "space_group": "P-62m", "property": "Bader charges", "method": {"name": "r²SCAN, with Bader's analysis of the density", "program": "our DFT code", "known_error": "In our tests on over 100 crystals, our DFT code's and VASP's mean charges of an element differed by 0.01 e in the median, and by about 0.3 e at most, in perchlorates, where our DFT code's match a calculation with all the electrons."}, "notes": ["Sites are numbered by element in the order of the structure's list, and are given only where an element's atoms differ by 0.05 e or more.", "A Bader charge is not an oxidation state: in a salt it's usually smaller, and in an alloy it also counts how the atoms share the space.", "Our own script averages the atoms' charges, and gives any maximum of the density on a bond between two like atoms of a non-metal or metalloid to those atoms.", "Electrons between the atoms, as in an electride, count as an atom's unless the density has a maximum there."], "values": {"mean_charges_e": {"Ni": -0.08, "Si": 0.43, "P": -0.41}, "charges_of_unlike_sites_e": {"Ni1": -0.16, "Ni2": 0.01}, "mean_basin_volumes_Å3": {"Ni": 10.6, "Si": 11.1, "P": 11.8}}, "structure": {"cell": {"a": 5.989, "c": 3.15}, "sites": [["Ni", "3f", 0.2584, 0, 0], ["Ni", "3g", 0.6076, 0, 0.5], ["Si", "2c", "1/3", "2/3", 0], ["P", "1b", 0, 0, 0.5]], "relaxed_in": "r²SCAN", "starting_structure": "a guess, made by putting other elements into another crystal's structure, and relaxing or resizing it with learned potentials"}, "ground_state": {"method": "r²SCAN", "program": "our DFT code", "energy_above_hull_meV_per_atom": 0, "magnetic_order": "none"}, "run_times": {"this_property": ["Our DFT code, r²SCAN single point with Bader charges (9 atoms, 1,296 k-points): 47 s on 4 vCPUs (AMD EPYC)."]}}